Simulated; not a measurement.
{"formula": "BaAgIn2Ga", "space_group": "I4mm", "property": "orbital make-up of the electronic states", "method": {"name": "r²SCAN, with Löwdin's projections of the states", "program": "our DFT code", "known_error": "In our tests on 61 crystals, our DFT code and VASP agreed within 0.05 eV on a centre and 1 point on a share nine times in ten, but another choice of orbitals often changes a share by 10 to 60% of itself, and typically moves a centre by 0.1 eV, or by 0.3 for an early metal's d and 0.7 for a metal's p."}, "notes": ["Our DFT code projects the states on free atoms' orbitals, made orthogonal by Löwdin's method, and our own script averages over energy, so counts and shares are approximate.", "A shell's centre is the mean energy of the middle 80% of its filled states, over all its element's atoms, and its marks are the means around their 10% and 90% points. Its count includes its share of the bonds, so a formally empty shell has one too.", "Energies are from the Fermi level, and states are counted down to −12 eV, or −17 for Ba 5p, In 5s, In 5p, Ga 4s and Ga 4p. A shell may have gaps between its marks, so its centre is a mean and needn't be a level. Weight in a distant band can pull a mark far out, and the centre too.", "Densities of states are of both spins, and are converged to about 5%, except beside narrow peaks and in dips. Those at the Fermi level are averaged over about 0.1 eV, so beside a steep edge they take in its tail.", "The rest of the states lies in shells that aren't named, such as most elements' outer s, or in no orbital, as between the atoms. Most metals' empty p shells aren't projected on, so their neighbours' counts and shares take in part of that weight.", "The empty d shell of Ba is projected on for the shares, and not for the counts.", "The d shell of Ba is wide enough to take in part of the neighbours' states, so its weight at the Fermi level can be too high.", "These states are calculated without spin–orbit coupling, which would split Ba 5p and In 5p."], "values": {"filled_shells": {"Ba 5p": {"electrons_per_atom": 6.0, "centre_eV": -13.7, "lower_mark_eV": -13.8, "upper_mark_eV": -13.2}, "Ag 4d": {"electrons_per_atom": 9.8, "centre_eV": -5.1, "lower_mark_eV": -5.7, "upper_mark_eV": -4.4}, "In 5s": {"electrons_per_atom": 1.2, "centre_eV": -5.33, "lower_mark_eV": -8.4, "upper_mark_eV": -1.6}, "In 5p": {"electrons_per_atom": 2.2, "centre_eV": -2.77, "lower_mark_eV": -7.5, "upper_mark_eV": -0.5}, "Ga 4s": {"electrons_per_atom": 1.3, "centre_eV": -5.97, "lower_mark_eV": -8.4, "upper_mark_eV": -2.3}, "Ga 4p": {"electrons_per_atom": 2.5, "centre_eV": -2.41, "lower_mark_eV": -7.2, "upper_mark_eV": -0.5}}, "states_at_the_fermi_level_per_eV_per_atom": 0.37, "mean_states_per_eV_per_atom_in_ranges_from_the_fermi_level": {"−1.5 to 0 eV": 0.49, "−0.3 to 0 eV": 0.39, "0 to 0.3 eV": 0.38, "0 to 1.5 eV": 0.29}, "shares_at_the_fermi_level_percent": {"In 5p": 37, "Ba 5d": 23, "Ga 4p": 20, "In 5s": 8, "Ag 4d": 3, "Ga 4s": 2, "the rest": 7}, "states_at_the_fermi_level_per_eV_per_atom_of_its_element": {"Ba 5d": 0.43, "Ag 4d": 0.054, "In 5s": 0.074, "In 5p": 0.34, "Ga 4s": 0.028, "Ga 4p": 0.36}}, "structure": {"cell": {"a": 4.657, "c": 12.05}, "sites": [["Ba", "2a", 0, 0, 0], ["Ag", "2a", 0, 0, 0.3873], ["In", "4b", 0, 0.5, 0.2481], ["Ga", "2a", 0, 0, 0.6064]], "relaxed_in": "r²SCAN", "starting_structure": "a guess, made by putting other elements into another crystal's structure, and relaxing or resizing it with learned potentials"}, "ground_state": {"method": "r²SCAN", "program": "our DFT code", "energy_above_hull_meV_per_atom": 0, "magnetic_order": "none"}, "notes_on_the_results": {"notes": ["Within 1.5 eV of the Fermi level the density of states, per eV and atom and averaged over about 0.1 eV, is highest (0.65) at −0.95 eV. It stays above half of that from −2.38 to +0.53 eV, which reaches beyond those 1.5 eV. Within 1.5 eV of the Fermi level it is lowest (0.17) at +1.30 eV."]}, "run_times": {"this_property": ["Our DFT code, r²SCAN single point with density of states, 2 runs (5 atoms, 8×8×8 k-mesh, 15×15×15 k-mesh for the density of states): 52 to 60 s each on 4 vCPUs (AMD EPYC).", "Of these, the runs added for the analysis of the shells (methods run: r²SCAN) used 3.5 vCPU-minutes.", "Of these, the runs added for the analysis of the Fermi level (methods run: r²SCAN) used 4.0 vCPU-minutes.", "A calculation may also rest on runs that weren't added for it."]}}